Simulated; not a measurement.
{"reaction": "NbBr5 + HCl → NbBr4Cl + HBr", "what": "Protolysis in the gas: the Cl of HCl takes the place of Br on Nb, and that leaves with its H.", "about": "One reaction of two uncharged molecules in the gas. The first is a precursor for atomic layer or chemical vapour deposition, a fragment of one or the product of its earlier exchanges, and the other a co-reactant, etchant, by-product or radical that it may meet. Such reactions run where doses overlap, and are only analogues of those on a surface. The reaction was listed by rule, so the same pair may react faster in another way, and its molecules may never have been made. Each is taken as a monomer, though some, such as BH3 and many of Al's, dimerise. Formulas show which atoms are joined, and no multiple bonds.", "method": {"program": "PySCF 2.15.1, in Gaussian basis sets with density fitting. Elements beyond Kr have scalar-relativistic core potentials, and lighter ones no relativity.", "search": "The learned potential OrbMol-v2 searched each molecule's shapes, conformers and spins. It sought the path from random guesses with the bonds half made, and by drawing the free molecules together, and followed each saddle down on both sides. Isomers of one complex are taken to interconvert freely.", "structures": "The lowest few forms of each molecule and the lowest path's saddles were relaxed in ωB97X-D3(BJ), in def2-TZVP with def2-SVP on C and H. So were that path's intermediates, and the reactants' complex and the deepest one where the potential binds them by over 34 kJ/mol, in one whole spin. That functional also gave the harmonic vibrations (by finite differences), the dipoles, the Mayer bond orders and the Hirshfeld charges, whose free atoms are spherical, spin-restricted Hartree–Fock ones.", "energies": "Single points on those structures in def2-TZVPD, with no counterpoise correction. ωB97M-V is the main method, and each molecule has the spin that is lowest in it. Open shells are unrestricted, and so is a singlet saddle, pair's complex or molecule with a partly filled d shell, where ωB97X-D3(BJ) finds that lower. Those states were tested for stability only in that functional, from which the others start. The d⁰ molecules of Cr, Ru and Os were tested too, unless a doubt says otherwise, but are taken as open shells only where all four functionals prefer that by 8 kJ/mol or more, since exact exchange favours it. Other singlet molecules are restricted and untested. r²SCAN has no exact exchange, and usually puts barriers too low. Spin–orbit coupling is left out, but for the levels of free O, OH and halogen atoms, which are from separate first-order PBE0 runs in our DFT code.", "CCSD(T)": "On restricted Hartree–Fock orbitals with a frozen core, in def2-TZVPP, plus MP2's change on going to def2-QZVPP. It isn't extrapolated to a complete basis. Transition metals' outer s and p shells, and the d shells of Ga to Br and In to I, are correlated in these valence bases with no counterpoise correction, which overbinds their saddles and complexes (by up to 26 kJ/mol, or 39%, in a few tests in MP2).", "thermal_terms": "Ideal gases at 1 bar, of rigid rotors with unscaled harmonic vibrations, each in one conformer. The entropy of modes under about 100 cm⁻¹ is damped by Grimme's formula. All the methods share these terms.", "rates": "Transition-state theory from the free reactants over each saddle, with Eckart's tunnelling. That is in series with their meeting, as hard spheres 5 Å across, and with the products' parting, by detailed balance with such a meeting (or for a single product, with its falling apart at kT/h). They're forward rates, in the limit of high pressure, with any complex in a steady state. An error of 10 kJ/mol changes one eightfold at 300 °C. The shared entropies' error can be tenfold too, and isn't in the spread."}, "known_errors": ["Against measurements on small molecules, ωB97M-V missed three of our five marks. Its reaction enthalpies are off by 7 kJ/mol on average (8%) in 27 cases with no transition metal, which passed, and by 20 (24%) in 14 with one, which missed. Its 16 rates of abstraction are off threefold on average, which passed. Its 12 other rates are off twentyfold, and their changes between like cases by 106%, which missed. The worst are its only two of transition metals: Ti(NMe2)4 with NH3 is ten million times too slow, for no known reason, and Fe(CO)4 with H2, which changes spin, 20,000 times too fast. Its 20 activation energies are off by 7 kJ/mol (42%), which missed. In that order CCSD(T), which lacks that Ti case, is off by 6%, 16%, elevenfold, eightfold and 21%. Four more cases have no calculated rate. Nearly all the rates are of silanes and germanes, and none is of Mo, W, Ru, Rh or Ir, nor of an exchange between centres, a silylation, an addition to an oxo or a transfer of O.", "In 47 random cases with a rate, most of them small, a separate search from other random starts gave one over ten times higher in 1 (2%), by 300,000 times, and over ten times lower in 2.", "DFT refines only the potential's lowest saddle for a stage, unless that fails. "], "molecules": {"NbBr5": {"spin": "singlet", "reacting_bonds": ["Nb–Br 2.45 Å, order 1.16"], "charges_e": ["Nb +0.61"], "dipole_D": 0.01, "symmetry_number": 6}, "HCl": {"spin": "singlet", "reacting_bonds": ["H–Cl 1.28 Å, order 0.99"], "dipole_D": 1.26, "symmetry_number": 1}, "NbBr4Cl": {"spin": "singlet", "reacting_bonds": ["Nb–Cl 2.30 Å, order 1.14"], "charges_e": ["Nb +0.63"], "dipole_D": 0.11, "symmetry_number": 3}, "HBr": {"spin": "singlet", "reacting_bonds": ["H–Br 1.42 Å, order 0.99"], "dipole_D": 0.95, "symmetry_number": 1}}, "reaction_enthalpy_at_298_K_kJ_mol": {"ωB97M-V": -1.9, "PW6B95-D3(BJ)": 1.9, "PBE0-D3(BJ)": 1.7, "r²SCAN-D4": -1.5, "CCSD(T)": 2.6, "range": "4.5 kJ/mol, of values near zero", "signs": "too near zero to tell"}, "of_which_zero_point_kJ_mol": -0.6, "reaction_entropy_at_298_K_J_mol_K": 7.7, "ωB97M-V_reaction_free_energy_at_1_bar_kJ_mol": {"100 °C": -5.0, "200 °C": -6.0, "300 °C": -7.0, "400 °C": -8.1}, "paths": [{"whole_spin": "singlet", "tries": 192, "path": "The lowest found. A lower one may exist.", "stages": [{"saddle_between": "the reactants' complex and the products' complex, by descents in DFT", "imaginary_mode_cm-1": "571i", "enthalpy_over_the_free_reactants_at_298_K_kJ_mol": {"ωB97M-V": 21.1, "PW6B95-D3(BJ)": 15.5, "PBE0-D3(BJ)": 9.6, "r²SCAN-D4": 7.1, "CCSD(T)": 19.6, "range": "14.0 kJ/mol, 96% of their mean size", "signs": "agree"}, "of_which_zero_point_kJ_mol": -3.5, "entropy_at_298_K_J_mol_K": -143.9, "parting": ["Nb–Br 2.75 Å, order 0.63", "H–Cl 1.60 Å, order 0.39"], "forming": ["Nb–Cl 2.56 Å, order 0.68", "H–Br 1.65 Å, order 0.50"], "charge_on_the_first_reactants_atoms_e": 0.05, "structure_Å": "Nb 0.00 0.00 0.00; Br 0.21 2.28 0.85; Br -0.68 -2.31 -0.39; Br -2.66 0.34 0.64; Br 2.34 -0.46 0.03; Br -0.44 0.69 -2.24; Cl -0.28 -0.61 2.47; H -1.71 -0.18 1.89"}]}], "rates": {"°C": [100, 200, 300, 400], "log10_rate_constant_cm3_per_molecule_and_s": {"ωB97M-V": [-16.8, -16.0, -15.5, -15.1], "PW6B95-D3(BJ)": [-16.0, -15.4, -15.0, -14.6], "PBE0-D3(BJ)": [-15.2, -14.7, -14.4, -14.2], "r²SCAN-D4": [-14.8, -14.5, -14.2, -14.0], "CCSD(T)": [-16.6, -15.9, -15.4, -15.0], "range": [2.0, 1.5, 1.3, 1.1]}, "ωB97M-V_log10_chance_per_collision": [-7.4, -6.7, -6.2, -5.8], "ωB97M-V_limited_at_300_°C_by": "a saddle", "ωB97M-V_tunnelling_factor_at_the_highest_saddle": [1.3, 1.2, 1.1, 1.1]}, "run_times": ["search over shapes, conformers and spins, with the learned potential OrbMol-v2, 4 runs (2 to 6 atoms): 10 to 21 s each on 4 vCPUs (AMD EPYC).", "ωB97X-D3(BJ) relaxations and vibrations, and single points in four functionals, in PySCF, 2 runs (6 atoms): 955 to 1,938 s each on 8 vCPUs (AMD EPYC).", "ωB97X-D3(BJ) relaxations and vibrations, and single points in four functionals, in PySCF, 2 runs (2 atoms): 8 to 10 s each on 4 vCPUs (AMD EPYC).", "search for a reaction's path, with the learned potential OrbMol-v2, 2 runs (8 atoms): 74 to 162 s each on 16 vCPUs (Intel Xeon).", "ωB97X-D3(BJ) saddle search and vibrations, and single points in four functionals, in PySCF (8 atoms): 3,447 s on 16 vCPUs (AMD EPYC).", "CCSD(T) in a triple-zeta basis, and MP2 in that and a quadruple-zeta one, in PySCF, 2 runs (6 to 8 atoms): 1,318 to 5,463 s each on 32 vCPUs (AMD EPYC, Intel Xeon).", "CCSD(T) in a triple-zeta basis, and MP2 in that and a quadruple-zeta one, in PySCF, 2 runs (2 atoms): 4 to 6 s each on 4 vCPUs (AMD EPYC).", "CCSD(T) in a triple-zeta basis, and MP2 in that and a quadruple-zeta one, in PySCF (6 atoms): 2,102 s on 16 vCPUs (AMD EPYC)."]}